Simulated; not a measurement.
{"property": "wetting of a surface by a metal: the energies of its first pseudomorphic layers", "metal": "Pd", "substrate": "Au(110)", "series": ["Whole layers on Au(110), by the metal", "Whole layers of Pd, by the substrate"], "slab": "The slab was cut from the bulk crystal, and its lowest 3 atoms are held. Its cell has 11 atoms.", "method": "Plane-wave PAW DFT, with a dipole correction, a 17×12 k-mesh shifted off Γ and 0.15 eV of Gaussian smearing, from which the energies are extrapolated to none. r²SCAN+rVV10 (cutoff 450 eV) chose the structures. PBEsol (420 eV), rev-vdW-DF2 (420 eV) and RPBE (420 eV) relaxed those again wherever they give a value, with no wider search. Each of these has its own lattice constant. In the DFT code each final energy had a search for lower electronic states with collinear spins, which doesn't try every magnetic order. There is no spin–orbit, zero-point or thermal term, and no vibrations were calculated. The free atom is in each method's lowest state, which needn't be the real atom's.", "search": "Each layer has one atom in the face's smallest cell. It was relaxed from each deep hollow of the best stack so far. The stacks of two and three were also built whole on the clean slab, with each layer in either of its two deepest places, and relaxed. Each method then relaxed the best again from a shifted start with no symmetry, while the other places may be saddles. The buried layer began as the first, with its atom and the substrate's top one swapped. The face's smallest cell allows nothing with a longer period, such as a slightly denser or looser layer, a dislocation, a ripple, or an alloy or antiferromagnetic order within a layer, any of which could lie lower. The clean face is unreconstructed too, which favours wetting where the real one reconstructs.", "definitions": "A layer's energy is the best stack's with it less the best without it, for each atom, over the unstrained bulk metal. If the first is negative, a whole layer is lower than large islands on this bare surface, so the metal wets it in equilibrium. If it's positive, this pseudomorphic layer alone doesn't wet.", "known_errors": "This method missed our own mark against measurements. In r²SCAN+rVV10 the first layer's sign gave the observed growth in 29 of 35 pairs, and wrongly said 'wets' in 1 and 'does not wet' in 5, while guessing that metals alone are wetted gets 29. Most of the latter misses are cobalt's. Real growth needn't be in equilibrium, and no nitride or carbide was among those pairs. On twelve of their own faces, metals' layers, which should be zero, were within 0.04 eV of it (about 1% of their cohesive energies). The smallest cell can hold a layer that isn't stable. ", "doubts": ["Bulk Pd is magnetic in r²SCAN+rVV10 and RPBE, which the real metal isn't."], "layers'_energies_over_the_bulk_metal_eV": {"layer 1": {"r²SCAN+rVV10": 0.15, "PBEsol": 0.2, "rev-vdW-DF2": 0.19, "RPBE": 0.15}, "layer 2": {"r²SCAN+rVV10": 0.27, "PBEsol": 0.26, "rev-vdW-DF2": 0.25, "RPBE": 0.24}, "layer 3": {"r²SCAN+rVV10": 0.02, "PBEsol": 0.05, "rev-vdW-DF2": 0.05, "RPBE": 0.03}}, "agreement_on_the_sign": {"layer 1": "all 4 methods agree", "layer 2": "all 4 methods agree", "layer 3": "too close to tell, as a value is within 0.04 eV of zero"}, "first_layer's_change_of_the_surface_energy_J_per_m2": {"r²SCAN+rVV10": 0.2, "PBEsol": 0.28, "rev-vdW-DF2": 0.25, "RPBE": 0.19}, "first_layer's_binding_against_free_atoms_eV": {"r²SCAN+rVV10": 4.29, "PBEsol": 4.24, "rev-vdW-DF2": 3.84, "RPBE": 2.94}, "first_layer_buried_under_the_substrate's_top_layer_over_lying_on_it_eV": {"r²SCAN+rVV10": -0.26, "PBEsol": -0.26, "rev-vdW-DF2": -0.26, "RPBE": -0.24}, "free_atom's_unpaired_electrons": {"r²SCAN+rVV10": 0.0, "PBEsol": 0.0, "rev-vdW-DF2": 0.0, "RPBE": 0.0}, "bulk_metal_cohesive_energy_eV": {"r²SCAN+rVV10": 4.44, "PBEsol": 4.44, "rev-vdW-DF2": 4.02, "RPBE": 3.09}, "in_r²SCAN+rVV10": {"surface_cell_ang": [[2.9, 0.0], [0.0, 4.101]], "bulk_metal": "fcc, with a = 3.890 Å", "principal_strains_of_the_layers_percent": {"against its own fcc (110)": [5.4, 5.4]}, "clean_slab": {"work_function_eV": 4.99}, "with 1 layer": {"neighbours_beneath_from_the_first_layer_up": ["1 Au at 2.68 Å and 4 Au at 2.74 Å, and straight above Au at a depth of 2.68 Å"], "bader_charges_from_the_first_layer_up_e": [0.04], "Hirshfeld_moments_from_the_first_layer_up_muB": [0.0], "top_layer's_d_band_centre_within_-10_to_8_eV_of_the_Fermi_level_eV": -1.53, "work_function_eV": 4.68, "atoms_ang": ["Au 0.000 0.000 2.000", "Au 1.450 2.050 3.450", "Au 0.000 0.000 4.900", "Au 1.450 2.050 6.350", "Au 0.000 0.000 7.794", "Au 1.450 2.050 9.250", "Au 0.000 0.000 10.689", "Au 1.450 2.050 12.144", "Au 0.000 0.000 13.593", "Au 1.450 2.050 14.998", "Au 0.000 0.000 16.578", "Pd 1.450 2.050 17.680"]}, "with 2 layers": {"neighbours_beneath_from_the_first_layer_up": ["1 Au at 2.86 Å and 4 Au at 2.91 Å, and straight above Au at a depth of 2.86 Å", "1 Au at 2.62 Å and 4 Pd at 2.76 Å, and straight above Au at a depth of 2.62 Å"], "top_layer's_other_places_over_this_one_eV": {"2 Pd at 2.55 Å": 0.41}, "bader_charges_from_the_first_layer_up_e": [0.03, -0.01], "Hirshfeld_moments_from_the_first_layer_up_muB": [0.0, 0.0], "top_layer's_d_band_centre_within_-10_to_8_eV_of_the_Fermi_level_eV": -1.48, "work_function_eV": 4.96, "atoms_ang": ["Au 0.000 0.000 2.000", "Au 1.450 2.050 3.450", "Au 0.000 0.000 4.900", "Au 1.450 2.050 6.347", "Au 0.000 0.000 7.809", "Au 1.450 2.050 9.250", "Au 0.000 0.000 10.714", "Au 1.450 2.050 12.157", "Au 0.000 0.000 13.607", "Au 1.450 2.050 15.066", "Au 0.000 0.000 16.453", "Pd 1.450 2.050 17.929", "Pd 2.900 4.100 19.078"]}, "with 3 layers": {"neighbours_beneath_from_the_first_layer_up": ["1 Au at 2.77 Å, 2 Au at 2.83 Å and 2 Au at 2.84 Å, and straight above Au at a depth of 2.77 Å", "1 Au at 2.76 Å and 4 Pd at 2.90 Å, and straight above Au at a depth of 2.76 Å", "1 Pd at 2.57 Å and 4 Pd at 2.75 Å, and straight above Pd at a depth of 2.57 Å"], "bader_charges_from_the_first_layer_up_e": [0.06, 0.0, -0.01], "Hirshfeld_moments_from_the_first_layer_up_muB": [0.19, 0.31, 0.41], "top_layer's_d_band_centre_within_-10_to_8_eV_of_the_Fermi_level_eV": -1.67, "work_function_eV": 4.82, "atoms_ang": ["Au 0.000 0.000 2.000", "Au 1.450 2.050 3.450", "Au 0.000 0.000 4.900", "Au 1.448 2.050 6.349", "Au -0.004 0.000 7.806", "Au 1.444 2.050 9.250", "Au -0.008 0.000 10.709", "Au 1.440 2.050 12.153", "Au -0.011 0.000 13.609", "Au 1.437 2.050 15.046", "Au -0.014 0.000 16.502", "Pd 1.435 2.050 17.818", "Pd 2.881 4.101 19.267", "Pd 4.330 6.151 20.388"]}, "with the buried layer": {"top_atoms_ang": ["Au 0.000 0.000 13.607", "Au 1.450 2.050 15.011", "Pd 0.000 0.000 16.468", "Au 1.450 2.050 17.747"]}}, "run_times": ["r²SCAN+rVV10 relaxation of a bulk metal in the DFT code, 2 runs (1 atoms): 8 to 9 s each on 8 vCPUs (AMD EPYC).", "r²SCAN+rVV10 relaxation of a clean slab (11 atoms): 105 s on 16 vCPUs (AMD EPYC).", "r²SCAN+rVV10 relaxation of whole layers, with the search for lower states, in the DFT code, 19 runs (12 to 14 atoms): 199 to 2,767 s each on 8 vCPUs (AMD EPYC, AMD EPYC 9755, Intel Xeon).", "r²SCAN+rVV10 relaxation of whole layers from a shifted start, with no symmetry, in the DFT code, 6 runs (12 to 14 atoms): 132 to 518 s each on 8 vCPUs (AMD EPYC, AMD EPYC 9755).", "PBEsol relaxation of a bulk metal in the DFT code, 2 runs (1 atoms): 7 s each on 8 vCPUs (AMD EPYC).", "PBEsol relaxation of a clean slab (11 atoms): 14 s on 16 vCPUs (AMD EPYC).", "PBEsol relaxation of whole layers, with the search for lower states, in the DFT code, 4 runs (12 to 14 atoms): 83 to 519 s each on 8 vCPUs (AMD EPYC).", "PBEsol relaxation of whole layers from a shifted start, with no symmetry, in the DFT code, 4 runs (12 to 14 atoms): 77 to 114 s each on 8 vCPUs (AMD EPYC).", "rev-vdW-DF2 relaxation of a bulk metal in the DFT code, 2 runs (1 atoms): 7 to 9 s each on 8 vCPUs (AMD EPYC).", "rev-vdW-DF2 relaxation of a clean slab (11 atoms): 14 s on 16 vCPUs (AMD EPYC).", "rev-vdW-DF2 relaxation of whole layers, with the search for lower states, in the DFT code, 4 runs (12 to 14 atoms): 99 to 509 s each on 8 vCPUs (AMD EPYC).", "rev-vdW-DF2 relaxation of whole layers from a shifted start, with no symmetry, in the DFT code, 4 runs (12 to 14 atoms): 101 to 413 s each on 8 vCPUs (AMD EPYC).", "RPBE relaxation of a bulk metal in the DFT code, 2 runs (1 atoms): 7 to 12 s each on 8 vCPUs (AMD EPYC).", "RPBE relaxation of a clean slab (11 atoms): 13 s on 16 vCPUs (AMD EPYC).", "RPBE relaxation of whole layers, with the search for lower states, in the DFT code, 4 runs (12 to 14 atoms): 102 to 279 s each on 8 vCPUs (AMD EPYC).", "RPBE relaxation of whole layers from a shifted start, with no symmetry, in the DFT code, 4 runs (12 to 14 atoms): 86 to 330 s each on 8 vCPUs (AMD EPYC).", "r²SCAN+rVV10 single point of a clean slab, with the search for lower states, in the DFT code (11 atoms): 83 s on 16 vCPUs (AMD EPYC).", "r²SCAN+rVV10 states of a free atom in the DFT code (1 atoms): 108 s on 8 vCPUs (AMD EPYC).", "PBEsol single point of a clean slab, with the search for lower states, in the DFT code (11 atoms): 58 s on 16 vCPUs (AMD EPYC).", "PBEsol states of a free atom in the DFT code (1 atoms): 14 s on 8 vCPUs (AMD EPYC).", "rev-vdW-DF2 single point of a clean slab, with the search for lower states, in the DFT code (11 atoms): 54 s on 16 vCPUs (AMD EPYC).", "rev-vdW-DF2 states of a free atom in the DFT code (1 atoms): 28 s on 8 vCPUs (AMD EPYC).", "RPBE single point of a clean slab, with the search for lower states, in the DFT code (11 atoms): 54 s on 16 vCPUs (AMD EPYC).", "RPBE states of a free atom in the DFT code (1 atoms): 18 s on 8 vCPUs (AMD EPYC)."]}